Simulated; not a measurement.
{"property": "how strain changes a point defect's energies", "host": "wurtzite AlN", "formula": "AlN", "defect": "S on a site of N paired with Sc on a site of Al", "symbol": "S_N–Sc_Al", "method": "Plane-wave PAW DFT, in a supercell of 300 sites with one k-point at Γ, Gaussian smearing of 0.01 eV and no symmetry, at 0 K and without vibrations, dispersion or spin–orbit coupling. Each charge starts from its own lowest site, structure and spin, which a search of many sites, rebonded shapes and random moves had found in r²SCAN and HSE06, without strain and with an older build. HSE06 relaxed the atoms to 0.005 eV/Å without strain, and to 0.01 at each strain of the series. DD-r²SCAN and r²SCAN each moved the atoms again, without strain. Each method has its own lattice and elastic constants, and its cutoff's middle is 510 eV in HSE06, 570 eV in DD-r²SCAN and 570 eV in r²SCAN. DD-r²SCAN is a dielectric-dependent global hybrid on r²SCAN, whose 23.6% of exact exchange is the inverse of r²SCAN's optical permittivity. G₀W₀ gives only the slope of the host's gap, on r²SCAN's orbitals and lattice and among 6×6×2 k-points, and warned that its gap or screening isn't converged. Each relaxed cell was searched for lower electronic states, with an open shell's net spin held. A strained one starts from the unstrained structure and magnetic order, so another form may come lower under strain. Dipoles come from the stress less the perfect supercell's, averaged over the defect's own symmetry. Charged formation energies have Kumagai and Oba's correction, with r²SCAN's static permittivity and its slope in the strain. Their dipoles take the band edge's own slope, in place of the program's estimated offset.", "known_error": "Against measurements, and as a share of their mean size, HSE06 missed the volumes of 12 dopants in Si, Ge, GaAs and diamond by 20% on average, the pressure shifts of 16 levels in Si, Ge, GaAs and InP by 19%, and the traceless dipoles of 6 defects in Si and diamond by 26%, with every clear sign right. Most of those levels' shifts are largely the band's own. No other host was checked, and so no oxide or nitride.", "definitions": "Strain and stress are positive in tension. The conventional cell's a lies along x and its b in the plane of x and y, and tensors are listed as xx, yy, zz, yz, xz and xy. The elastic dipole is minus the formation energy's slope in the strain, with the atoms' chemical potentials fixed. The relaxation volume is that energy's slope in the pressure, where 1 Å³ is 6.24 meV/GPa. It's the crystal's change of volume at a fixed number of sites. An atom's listed neighbours are only its nearest, and may leave out bonds that are over about a tenth longer. A charged defect's values depend on where its electrons go, and have the Fermi level tied to the valence band's top unless they name the conduction band. Where a strain splits either edge, dipoles and slopes take its mean, while the series takes the highest valence state and the lowest conduction one. Under biaxial strain the crystal is a film on the named plane with a free face, and under uniaxial stress a bar along the named direction with free sides, both by linear elasticity. Slopes are for the printed orientation under each equivalent plane or direction. The series takes at each sign the one that lowers the energy most, as if the defect could turn. Each charge is oriented and turned by itself, so the difference of two charges' printed slopes needn't be a level's. The values hold only for the printed form and its copies under the host's symmetry. Any form on an unlike site or along an unlike bond (basal instead of along c, or the reverse) wasn't strained, though it can lie close in energy and have slopes of the other sign.", "notes": [], "host_crystal": {"space_group": "P6_3mc", "a_b_c_Å": {"HSE06": [3.105, 3.105, 4.968], "DD-r²SCAN": [3.094, 3.094, 4.951], "r²SCAN": [3.107, 3.107, 4.979]}, "volume_per_atom_Å3": {"HSE06": 10.37, "DD-r²SCAN": 10.26, "r²SCAN": 10.41}, "bulk_modulus_GPa": {"HSE06": 212, "DD-r²SCAN": 220, "r²SCAN": 210}, "elastic_constants_in_HSE06_GPa": {"C11": 406, "C12": 140, "C13": 110, "C33": 381, "C44": 123, "C66": 133}, "band_gap_eV": {"HSE06": 5.62, "DD-r²SCAN": 6.79, "r²SCAN": 4.91}, "gap_under_pressure_meV_per_GPa": {"HSE06": 43.7, "DD-r²SCAN": 43.8, "r²SCAN": 42.1, "G₀W₀": 47.5}, "dipole_to_add_per_unit_charge_for_the_conduction_band_in_HSE06_eV": [12.2, 12.2, 4.4, 0.0, 0.0, 0.0]}, "states": [{"charge": 1, "net_spin_μB": 0, "structure_in_HSE06": {"point_group_within_0.1_Å": "3m", "in_words": "One Sc has 3 N at 2.01 Å, 1 N at 2.37 Å, 1 S at 2.42 Å and 3 Al at 2.77 Å, and lies 0.56 Å from a site of Al, which in the perfect crystal has 4 neighbours at a mean 1.89 Å. One S has 3 Al at 2.21 Å and 1 Sc at 2.42 Å, and lies on a site of N, which in the perfect crystal has 4 neighbours at a mean 1.89 Å. The host's other largest moves are Al by 0.31 Å, Al by 0.31 Å and Al by 0.31 Å.", "nearest_atoms_Å": ["Sc 0.00 0.00 -1.21", "S 0.00 0.00 1.21", "N 0.00 -2.01 -1.33", "N 1.74 1.00 -1.33", "N -1.74 1.00 -1.33", "Al 0.00 -2.08 1.94", "Al 1.80 1.04 1.94", "Al -1.80 1.04 1.94", "N 0.00 0.00 -3.58", "Al 0.00 -1.92 -3.21", "Al 1.66 0.96 -3.21", "Al -1.66 0.96 -3.21"]}, "Bader_charges_and_volumes_in_HSE06": "Sc +1.90 e and 8.6 Å³; S -1.63 e and 22.9 Å³; the perfect host's Al +2.48 e and 3.7 Å³; the perfect host's N -2.48 e and 17.0 Å³", "elastic_dipole_eV": {"HSE06": [25.1, 25.1, 23.8, 0.0, 0.0, 0.0], "DD-r²SCAN": [26.4, 26.4, 24.7, 0.0, 0.0, 0.0], "r²SCAN": [25.3, 25.3, 23.9, 0.0, 0.0, 0.0]}, "relaxation_volume_Å3": {"HSE06": 18.6, "DD-r²SCAN": 18.7, "r²SCAN": 18.9}, "relaxation_volume_with_the_Fermi_level_at_the_conduction_band_Å3": {"HSE06": 25.6, "DD-r²SCAN": 25.7, "r²SCAN": 25.7}, "slopes_of_the_formation_energy": {"meV_per_%_of_biaxial_strain": {"(0 0 1)": {"HSE06": -366, "DD-r²SCAN": -388, "r²SCAN": -375}}, "meV_per_%_of_strain_under_uniaxial_stress": {"[1 0 0], [1 1 0], [0 1 0]": {"HSE06": -130, "DD-r²SCAN": -138, "r²SCAN": -134}}}}, {"charge": 0, "net_spin_μB": 1, "structure_in_HSE06": {"point_group_within_0.04_Å": "m", "in_words": "One Sc has 3 N at 2.05 to 2.13 Å, 1 S at 2.39 Å, 1 N at 2.45 Å and 3 Al at 2.76 to 2.81 Å, and lies 0.55 Å from a site of Al, which in the perfect crystal has 4 neighbours at a mean 1.89 Å. One S has 3 Al at 2.19 Å and 1 Sc at 2.39 Å, and lies on a site of N, which in the perfect crystal has 4 neighbours at a mean 1.89 Å. The host's other largest moves are N by 0.32 Å and N by 0.32 Å. The largest moments, in μB, are 0.49 on Sc.", "nearest_atoms_Å": ["Sc 0.00 0.05 -1.19", "S 0.00 -0.05 1.20", "N 1.82 0.97 -1.38", "N -1.82 0.97 -1.38", "N 0.00 -2.08 -1.33", "Al 0.00 -2.11 1.92", "Al -1.79 0.98 1.92", "Al 1.79 0.98 1.92", "N 0.00 -0.04 -3.64", "Al 1.65 0.90 -3.22", "Al -1.65 0.90 -3.23", "Al 0.00 -1.93 -3.18"]}, "Bader_charges_and_volumes_in_HSE06": "Sc +1.60 e and 9.8 Å³; S -1.73 e and 23.0 Å³", "elastic_dipole_eV": {"HSE06": [30.1, 27.1, 22.3, -0.6, 0.0, 0.0], "DD-r²SCAN": [31.7, 28.5, 23.2, -0.8, 0.0, 0.0], "r²SCAN": [29.9, 27.1, 22.4, -0.7, 0.0, 0.0]}, "relaxation_volume_Å3": {"HSE06": 19.8, "DD-r²SCAN": 20.0, "r²SCAN": 20.0}, "slopes_of_the_formation_energy": {"meV_per_%_of_biaxial_strain": {"(0 0 1)": {"HSE06": -443, "DD-r²SCAN": -471, "r²SCAN": -446}}, "meV_per_%_of_strain_under_uniaxial_stress": {"[1 0 0]": {"HSE06": -176, "DD-r²SCAN": -188, "r²SCAN": -177}, "[1 1 0], [0 1 0]": {"HSE06": -148, "DD-r²SCAN": -157, "r²SCAN": -151}}}}], "levels": [{"transition": "(+1/0)", "above_the_valence_band_eV": {"HSE06": 4.87, "DD-r²SCAN": 5.44, "r²SCAN": 4.3}, "growth_of_its_distance_from_the_valence_band_meV_per_GPa": {"HSE06": 7, "DD-r²SCAN": 8, "r²SCAN": 7}, "growth_of_its_distance_from_the_conduction_band_meV_per_GPa": {"HSE06": 36, "DD-r²SCAN": 36, "r²SCAN": 35}}], "agreement_of_the_methods": "Each of the defect's volumes and slopes has 3 methods. Of the 10 that aren't close to zero, they agree on every sign, and their range is a median 6% of the largest size. They agree on the order of the charges' volumes.", "series_in_HSE06": {"hydrostatic_pressure": {"volume_change_%": [-1.5, 0.0, 1.5], "pressure_GPa": [3.27, 0.0, -3.08], "band_gap_eV": [5.761, 5.623, 5.485], "charge_+1": {"change_in_formation_energy_meV": [375, 0, -364], "the_same_at_the_conduction_band_meV": [513, 0, -501], "mean_distance_from_Sc_to_its_3_nearest_N_Å": [2.006, 2.014, 2.022], "mean_distance_from_S_to_its_3_nearest_Al_Å": [2.196, 2.206, 2.216]}, "charge_0": {"change_in_formation_energy_meV": [398, 0, -388], "mean_distance_from_Sc_to_its_3_nearest_N_Å": [2.066, 2.076, 2.086], "mean_distance_from_S_to_its_3_nearest_Al_Å": [2.179, 2.189, 2.198]}, "(+1/0)_above_the_valence_band_eV": [4.891, 4.868, 4.843]}, "biaxial_strain_on_(0 0 1)": {"strain_%": [-2.0, -1.0, 0.0, 1.0, 2.0], "stress_GPa": [-10.51, -5.05, 0.0, 4.65, 8.92], "volume_change_per_unit_strain": 1.42, "band_gap_eV": [6.014, 5.84, 5.623, 5.405, 5.189], "rise_of_the_valence_top_beyond_its_mean_slope_meV": [28, -2, 0, -4, -15], "charge_+1": {"change_in_formation_energy_meV": [775, 367, 0, -364, -724], "the_same_at_the_conduction_band_meV": [1166, 584, 0, -581, -1158], "mean_distance_from_Sc_to_its_3_nearest_N_Å": [1.986, 2.0, 2.014, 2.028, 2.043], "mean_distance_from_S_to_its_3_nearest_Al_Å": [2.183, 2.194, 2.206, 2.218, 2.231]}, "charge_0": {"change_in_formation_energy_meV": [888, 444, 0, -441, -878], "mean_distance_from_Sc_to_its_3_nearest_N_Å": [2.042, 2.059, 2.076, 2.093, 2.112], "mean_distance_from_S_to_its_3_nearest_Al_Å": [2.166, 2.177, 2.189, 2.2, 2.213]}, "(+1/0)_above_the_valence_band_eV": [4.981, 4.945, 4.868, 4.791, 4.714]}, "uniaxial_stress_along_[1 0 0]_unless_another_is_named": {"strain_%": [-1.0, 0.0, 1.0], "stress_GPa": [-3.53, 0.0, 3.35], "volume_change_per_unit_strain": 0.51, "band_gap_eV": [5.698, 5.623, 5.544], "charge_+1": {"change_in_formation_energy_meV": [127, 0, -132], "the_same_at_the_conduction_band_meV": [202, 0, -211], "mean_distance_from_Sc_to_its_3_nearest_N_Å": [2.009, 2.014, 2.019], "mean_distance_from_S_to_its_3_nearest_Al_Å": [2.202, 2.206, 2.21]}, "charge_0": {"direction": ["[1 1 0]", null, "[1 0 0]"], "change_in_formation_energy_meV": [142, 0, -179], "mean_distance_from_Sc_to_its_3_nearest_N_Å": [2.07, 2.076, 2.082], "mean_distance_from_S_to_its_3_nearest_Al_Å": [2.185, 2.189, 2.193]}, "(+1/0)_above_the_valence_band_eV": [4.883, 4.868, 4.821]}}, "run_times": ["HSE06 relaxation and search for lower states of the perfect supercell, in the DFT code (300 atoms): 30 s on one H100.", "HSE06 relaxation and search for lower states, in the DFT code, 2 runs (300 atoms): 33 to 60 s each on one H100.", "HSE06 relaxations and searches for lower states under strain of the perfect supercell, in the DFT code, 4 runs (300 atoms): 50 to 97 s each on one H200.", "HSE06 relaxations and searches for lower states under strain, in the DFT code, 2 runs (300 atoms): 205 to 307 s each on one H100.", "DD-r²SCAN relaxation and search for lower states of the perfect supercell, in the DFT code (300 atoms): 43 s on one H200.", "DD-r²SCAN relaxation and search for lower states, in the DFT code, 2 runs (300 atoms): 43 to 73 s each on one H100.", "r²SCAN relaxation and search for lower states of the perfect supercell, in the DFT code (300 atoms): 66 s on 16 vCPUs (AMD EPYC).", "r²SCAN relaxation and search for lower states, in the DFT code, 2 runs (300 atoms): 182 to 302 s each on 16 vCPUs (AMD EPYC 9755)."]}